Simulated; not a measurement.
{"formula": "Mo12PtGe3", "space_group": "Pmmm", "property": "Bader charges", "method": {"name": "r²SCAN, with Bader's analysis of the density", "program": "our DFT code", "known_error": "In our tests on over 100 crystals, our DFT code's and VASP's mean charges of an element differed by 0.01 e in the median, and by about 0.3 e at most, in perchlorates, where our DFT code's match a calculation with all the electrons."}, "notes": ["Sites are numbered by element in the order of the structure's list, and are given only where an element's atoms differ by 0.05 e or more.", "A Bader charge is not an oxidation state: in a salt it's usually smaller, and in an alloy it also counts how the atoms share the space.", "Our own script averages the atoms' charges, and gives any maximum of the density on a bond between two like atoms of a non-metal or metalloid to those atoms.", "Electrons between the atoms, as in an electride, count as an atom's unless the density has a maximum there.", "The values leave out spin–orbit coupling."], "structure": {"cell": {"a": 4.944, "b": 4.952, "c": 9.9}, "sites": [["Mo", "2m", 0, 0.2443, 0], ["Mo", "2n", 0, 0.2511, 0.5], ["Mo", "2s", 0.5, 0, 0.1275], ["Mo", "2s", 0.5, 0, 0.376], ["Mo", "4x", 0.2461, 0.5, 0.2513], ["Pt", "1f", 0.5, 0.5, 0], ["Ge", "1h", 0.5, 0.5, 0.5], ["Ge", "2q", 0, 0, 0.2506]], "relaxed_in": "r²SCAN", "starting_structure": "a guess, made by putting other elements into another crystal's structure, and relaxing or resizing it with learned potentials"}, "values": {"mean_charges_e": {"Mo": 0.28, "Pt": -1.42, "Ge": -0.63}, "charges_of_unlike_sites_e": {"Mo1": 0.36, "Mo2": 0.21, "Mo3": 0.36, "Mo4": 0.19, "Mo5": 0.27}, "mean_basin_volumes_Å3": {"Mo": 14.8, "Pt": 18.7, "Ge": 15.4}}, "ground_state": {"method": "r²SCAN", "program": "our DFT code", "energy_above_hull_meV_per_atom": 4, "magnetic_order": "none"}, "run_times": {"this_property": ["Our DFT code, r²SCAN single point with Bader charges (16 atoms, 392 k-points): 24 s on 16 vCPUs (AMD EPYC)."]}}